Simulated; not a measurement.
{"property": "energy of slip along a plane", "host": "CoAl", "host_structure": "B2", "slip": "slip by 1/2[1 -1 1] on (1 1 0)", "condition": "+2% of biaxial strain", "series": ["The slip by 1/2[1 -1 1] on (1 1 0) in B2 CoAl, by biaxial strain"], "definition": "It's the generalised stacking-fault energy: the excess over the perfect crystal, for each unit of area, as the crystal above a plane slips on that below. Its highest value is the unstable fault energy, and isn't a dislocation's Peierls barrier. On the straight path the atoms and the cell relax only along the normal. On the free path they also relax sideways, at right angles to the vector. No atom relaxes along the vector, and the plane keeps its smallest cell, so a lower route may exist. The strain lies in the fault's plane, and the crystal is free along the normal.", "method": "r²SCAN, with plane waves and PAW, in a leaning periodic cell of 22 atoms with no vacuum, and one slip plane in its 22 Å. The learned potential PET-MAD mapped 99 shifts, up to 0.9 Å to either side of the straight path, in the unstrained neutral crystal. Its lowest route gave the free path's starts. The plane waves faded out smoothly about a cutoff of 510 eV, with Gaussian smearing of 0.2 eV, and energies are taken to zero width. It was relaxed on 11×8×2 k-points, and its energy is on 19×14×2. r²SCAN gives the perfect crystal a moment of up to 0.16 μB an atom, though it isn't a magnet, so every run was without spin. PBEsol, RPBE and LDA repeated the highest points and the end as single points on r²SCAN's structures, at 390, 390 and 390 eV. The structures were scaled by 1.000 for PBEsol, 1.018 for RPBE and 0.989 for LDA, which brings the pure host to that functional's own volume. There is no spin–orbit coupling, and no vibration or temperature. Neighbours are listed out to 2.98 Å, or to 1.22 times the nearest one's distance if that is more.", "known_errors": "The energy of slip hasn't been checked against measurements. Cells half as long again moved six curves' tops by 0.3% on average. A search on a wider grid, with about four times the points, found no lower unbroken path for any of 20 curves drawn at random. The effect of strain or of carriers hasn't been checked against measurements.", "geometry_r2SCAN": {"vector_in_the_printed_cells_ang": [-1.44, -2.036, 0.0], "its_length_ang": 2.494, "gap_between_the_atomic_planes_ang": 1.976}, "straight_path": {"highest_energy_mJ_per_m2": {"r2SCAN": 1620, "PBEsol": 1418, "RPBE": 1269, "LDA": 1486}, "agreement": "The methods agree on the sign. They span 351, or 24% of their mean size.", "its_share_of_the_vector": 0.64, "steepest_slope_r2SCAN_GPa": 18.0, "curve_r2SCAN": {"share_of_the_vector": [0.1, 0.2, 0.3, 0.4, 0.5, 0.6, 0.64, 0.7, 0.8, 0.9, 1.0], "energy_mJ_per_m2": [176, 588, 1019, 1340, 1531, 1613, 1620, 1609, 1563, 1518, 1498], "restoring_stress_GPa": [12.96, 17.9, 15.47, 10.08, 5.13, 1.23, -0.02, -1.4, -2.15, -1.45, 0.0], "expansion_along_the_normal_ang": [0.02, 0.08, 0.15, 0.19, 0.22, 0.23, 0.23, 0.23, 0.22, 0.21, 0.2], "shortest_distance_across_the_plane_ang": ["Co–Al 2.39", "Al–Co 2.40", "Al–Co 2.43", "Al–Co 2.47", "Co–Co 2.46", "Co–Co 2.44", "Co–Co 2.43", "Co–Co 2.44", "Co–Co 2.46", "Co–Co 2.50", "Co–Co 2.57"]}, "at_the_highest_point_r2SCAN": {"on_the_coarser_mesh_mJ_per_m2": 1620, "nearest_inequivalent_atoms": [{"element": "Co", "height_ang": -3.07, "neighbours_ang": "2 Al at 2.426, 2 Al at 2.438, 4 Al at 2.495, 2 Co at 2.821, 4 Co at 2.880"}, {"element": "Al", "height_ang": -3.01, "neighbours_ang": "2 Co at 2.450, 2 Co at 2.470, 4 Co at 2.495, 2 Al at 2.794, 2 Al at 2.860, 2 Al at 2.880"}, {"element": "Al", "height_ang": -1.1, "neighbours_ang": "2 Co at 2.438, 4 Co at 2.495, 1 Al at 2.556, 1 Co at 2.609, 2 Al at 2.794, 2 Al at 2.880"}, {"element": "Co", "height_ang": -1.03, "neighbours_ang": "1 Co at 2.435, 2 Al at 2.450, 4 Al at 2.495, 1 Al at 2.609, 4 Co at 2.880"}, {"element": "Co", "height_ang": 1.1, "neighbours_ang": "1 Co at 2.435, 2 Al at 2.450, 4 Al at 2.495, 1 Al at 2.609, 4 Co at 2.880"}, {"element": "Al", "height_ang": 1.17, "neighbours_ang": "2 Co at 2.438, 4 Co at 2.495, 1 Al at 2.556, 1 Co at 2.609, 2 Al at 2.794, 2 Al at 2.880"}], "cell_ang": [[2.88, 0.0, 0.0], [0.0, 4.073, 0.0], [-0.922, 0.733, 21.965]], "atoms_ang": ["Co 0.000 2.036 0.864", "Al 1.440 4.073 0.864", "Co 0.000 4.073 2.837", "Al 1.440 2.036 2.844", "Co 0.000 2.036 4.816", "Al 1.440 4.073 4.816", "Co 0.000 4.073 6.768", "Al 1.440 2.036 6.823", "Co 0.000 2.036 8.805", "Al 1.440 4.073 8.736", "Co 1.958 2.770 10.936", "Al 0.518 0.733 11.004", "Co 1.958 0.733 12.972", "Al 0.518 2.770 12.917", "Co 1.958 2.770 14.924", "Al 0.518 0.733 14.925", "Co 1.958 0.733 16.904", "Al 0.518 2.770 16.897", "Co 1.958 2.770 18.877", "Al 0.518 0.733 18.876", "Co 1.958 0.733 20.853", "Al 0.518 2.770 20.853"]}}, "free_path": {"highest_energy_mJ_per_m2": {"r2SCAN": 1500, "PBEsol": 1373, "RPBE": 1235, "LDA": 1459}, "agreement": "The methods agree on the sign. They span 265, or 19% of their mean size.", "its_share_of_the_vector": 1.0, "remark": "The free path is highest at its end, so no barrier holds the fault there. Before that it peaks near 0.5 of the vector, at about 1464 mJ/m² in r²SCAN, and dips.", "curve_r2SCAN": {"share_of_the_vector": [0.1, 0.2, 0.3, 0.4, 0.5, 0.6, 0.7, 0.8, 0.9, 1.0], "energy_mJ_per_m2": [170, 576, 1012, 1334, 1464, 1390, 1269, 1281, 1418, 1500], "restoring_stress_GPa": [12.55, 17.88, 15.9, 9.36, 0.98, -5.06, -3.13, 3.26, 5.52, 0.05], "expansion_along_the_normal_ang": [0.02, 0.08, 0.14, 0.19, 0.21, 0.21, 0.18, 0.17, 0.19, 0.21], "move_to_the_side_ang": [0.05, 0.08, 0.07, -0.01, -0.14, -0.27, -0.36, -0.35, -0.23, 0.0], "shortest_distance_across_the_plane_ang": ["Co–Al 2.41", "Co–Al 2.43", "Co–Al 2.45", "Al–Co 2.45", "Al–Co 2.43", "Co–Al 2.42", "Co–Al 2.45", "Co–Al 2.55", "Co–Co 2.54", "Co–Co 2.57"]}, "at_the_highest_point_r2SCAN": {"on_the_coarser_mesh_mJ_per_m2": 1503, "nearest_inequivalent_atoms": [{"element": "Co", "height_ang": -3.06, "neighbours_ang": "2 Al at 2.429, 2 Al at 2.436, 4 Al at 2.495, 2 Co at 2.821, 2 Co at 2.873, 2 Co at 2.880", "bader_charge_e": -2.09}, {"element": "Al", "height_ang": -3.01, "neighbours_ang": "2 Co at 2.447, 2 Co at 2.465, 4 Co at 2.495, 2 Al at 2.797, 2 Al at 2.857, 2 Al at 2.880", "bader_charge_e": 2.04}, {"element": "Al", "height_ang": -1.09, "neighbours_ang": "2 Co at 2.436, 4 Co at 2.495, 2 Al at 2.672, 2 Al at 2.797, 2 Al at 2.880", "bader_charge_e": 1.65}, {"element": "Co", "height_ang": -1.03, "neighbours_ang": "2 Al at 2.447, 4 Al at 2.495, 2 Co at 2.569, 2 Co at 2.873, 2 Co at 2.880", "bader_charge_e": -1.66}, {"element": "Co", "height_ang": 1.09, "neighbours_ang": "2 Al at 2.447, 4 Al at 2.495, 2 Co at 2.569, 2 Co at 2.873, 2 Co at 2.880", "bader_charge_e": -1.66}, {"element": "Al", "height_ang": 1.16, "neighbours_ang": "2 Co at 2.436, 4 Co at 2.495, 2 Al at 2.672, 2 Al at 2.797, 2 Al at 2.880", "bader_charge_e": 1.65}], "cell_ang": [[2.88, 0.0, 0.0], [0.0, 4.073, 0.0], [-1.44, 0.0, 21.946]], "atoms_ang": ["Co 0.001 2.035 0.876", "Al 1.441 -0.001 0.876", "Co 0.001 -0.001 2.850", "Al 1.441 2.035 2.855", "Co 0.001 2.035 4.830", "Al 1.441 -0.001 4.826", "Co 0.002 -0.001 6.782", "Al 1.441 2.035 6.830", "Co 0.002 2.035 8.809", "Al 1.442 -0.001 8.747", "Co 1.440 2.036 10.936", "Al 0.000 0.000 10.998", "Co 1.441 0.000 12.962", "Al 0.000 2.036 12.914", "Co 1.441 2.036 14.915", "Al 0.001 0.000 14.919", "Co 1.441 0.000 16.895", "Al 0.001 2.036 16.890", "Co 1.441 2.036 18.869", "Al 0.001 -0.001 18.869", "Co 1.441 -0.001 20.845", "Al 0.001 2.036 20.845"]}}, "energy_at_the_straight_path's_end_mJ_per_m2": {"r2SCAN": 1498, "PBEsol": 1372, "RPBE": 1235, "LDA": 1458}, "perfect_crystal_r2SCAN": {"space_group": "Pm-3m (221)", "unstrained_cell_to_which_the_indices_refer": {"a_ang": 2.823, "b_ang": 2.823, "c_ang": 2.823, "alpha": 90.0, "beta": 90.0, "gamma": 90.0}, "bulk_modulus_at_fixed_shape_and_sites_GPa": 198, "stress_xx_yy_zz_GPa_tension_positive": [7.0, 8.9, 0.0], "atoms": [{"element": "Co", "neighbours_ang": "4 Al at 2.445, 4 Al at 2.494, 4 Co at 2.838, 2 Co at 2.880", "bader_charge_e": -2.04}, {"element": "Al", "neighbours_ang": "4 Co at 2.445, 4 Co at 2.494, 4 Al at 2.838, 2 Al at 2.880", "bader_charge_e": 2.04}]}, "run_times": ["r²SCAN relaxation of the perfect crystal, in the DFT code (2 atoms): 21 s on 8 vCPUs (AMD EPYC).", "a search of paths of slip on the learned potential PET-MAD (14 atoms): 19 s on 16 vCPUs (Intel Xeon).", "r²SCAN single points of the perfect crystal, in the DFT code (22 atoms): 169 s on 8 vCPUs (Intel Xeon).", "r²SCAN relaxations and single points along a slip, in the DFT code, 4 runs (22 atoms): 202 to 2,810 s each on 16 vCPUs (Intel Xeon).", "PBEsol search for the perfect crystal's volume, in the DFT code (2 atoms): 4 s on 8 vCPUs (AMD EPYC).", "PBEsol single points on r²SCAN's structures, in the DFT code (22 atoms): 52 s on 16 vCPUs (AMD EPYC).", "RPBE search for the perfect crystal's volume, in the DFT code (2 atoms): 7 s on 8 vCPUs (AMD EPYC).", "RPBE single points on r²SCAN's structures, in the DFT code (22 atoms): 45 s on 16 vCPUs (AMD EPYC).", "LDA search for the perfect crystal's volume, in the DFT code (2 atoms): 5 s on 8 vCPUs (AMD EPYC).", "LDA single points on r²SCAN's structures, in the DFT code (22 atoms): 90 s on 16 vCPUs (Intel Xeon)."]}